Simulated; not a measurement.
{"series": "Adsorption of H2O on metals with adsorbed O", "what_changes": "the metal, with its usual cover of O", "about": "These values are gathered from the members' own records, and the series may have further members that aren't given here. A pair of members is compared in the methods that have both. The methods disagree on it if two put it in opposite orders, each by more than any stated margin, and it's otherwise too close to tell if one is within that margin. Signs are counted likewise. A percentage is null where the mean size is within the margin. Agreement between methods doesn't show that they're right.", "quantities": [{"quantity": "adsorption energy, in eV", "methods_and_checks": ["Plane-wave PAW DFT, with one adsorbate in a periodic slab's cell. A learned potential proposed the poses, r²SCAN+rVV10 relaxed the best, and the other functionals took its lowest structure, which they relaxed again on metals and left as it was elsewhere, so another form may be lower in them. Each value is for the lowest structure found in which the adsorbate stays whole, counted from the clean slab and the free adsorbate, and is negative for binding. A member that reacted in every start, or in effect in its lowest structure, is missing. Reactions weren't searched for and no barrier was calculated, so a member with no remark on a lower product may be only metastable too. Members can also differ in their cell, as each one's coverage shows, and unlike surfaces in their slab's thickness and in how fully they're ended."], "members": [{"member": "Mo(110), with half a layer of O in threefold hollows (2×1)", "note": "0.9 per nm²; O bonded to the surface's Mo at 2.32 Å; its class is unchecked against measurements", "r²SCAN+rVV10": -0.78, "rev-vdW-DF2": -0.67, "vdW-DF2": -0.55, "RPBE": -0.23}, {"member": "Ru(0001), with a quarter layer of O in hcp hollows (2×2)", "note": "1.0 per nm²; O bonded to the surface's Ru at 2.24 Å; its class is unchecked against measurements", "r²SCAN+rVV10": -1.01, "rev-vdW-DF2": -0.85, "vdW-DF2": -0.66, "RPBE": -0.38}, {"member": "W(110), with half a layer of O in threefold hollows (2×1)", "note": "0.9 per nm²; O bonded to the surface's W at 2.29 Å; its class is unchecked against measurements", "r²SCAN+rVV10": -0.74, "rev-vdW-DF2": -0.63, "vdW-DF2": -0.49, "RPBE": -0.18}, {"member": "Ir(111), with a quarter layer of O in fcc hollows (2×2)", "note": "1.0 per nm²; O bonded to the surface's Ir at 2.23 Å; its class is unchecked against measurements", "r²SCAN+rVV10": -0.9, "rev-vdW-DF2": -0.72, "vdW-DF2": -0.49, "RPBE": -0.25}, {"member": "Pt(111), with a quarter layer of O in fcc hollows (2×2)", "note": "0.9 per nm²; O bonded to the surface's Pt at 2.32 Å; its class is unchecked against measurements", "r²SCAN+rVV10": -0.62, "rev-vdW-DF2": -0.48, "vdW-DF2": -0.36, "RPBE": -0.09}], "agreement": {"margin": 0.05, "all methods": {"on_each_member's_sign": {"agree": 5, "disagree": 0}, "on_each_pair's_order": {"agree": 7, "disagree": 1, "too_close_to_tell": 2}}, "rev-vdW-DF2 against r²SCAN+rVV10": {"on_each_member's_sign": {"agree": 5, "disagree": 0}, "on_each_pair's_order": {"agree": 8, "disagree": 0, "too_close_to_tell": 2}, "mean_difference": 0.14, "mean_absolute_difference_as_percent_of_the_mean_size": 17.3, "mean_absolute_difference_in_changes_between_members_as_percent_of_their_mean_size": 20.2}, "vdW-DF2 against r²SCAN+rVV10": {"on_each_member's_sign": {"agree": 5, "disagree": 0}, "on_each_pair's_order": {"agree": 7, "disagree": 1, "too_close_to_tell": 2}, "mean_difference": 0.3, "mean_absolute_difference_as_percent_of_the_mean_size": 37.0, "mean_absolute_difference_in_changes_between_members_as_percent_of_their_mean_size": 48.9}, "RPBE against r²SCAN+rVV10": {"on_each_member's_sign": {"agree": 5, "disagree": 0}, "on_each_pair's_order": {"agree": 8, "disagree": 0, "too_close_to_tell": 2}, "mean_difference": 0.584, "mean_absolute_difference_as_percent_of_the_mean_size": 72.1, "mean_absolute_difference_in_changes_between_members_as_percent_of_their_mean_size": 34.0}}}]}